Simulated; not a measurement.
{"series": "Pairs of S on a site of C with a defect on a site of C in diamond, at the charge +2", "what_changes": "the partner", "about": "These values are gathered from the members' own records, and the series may have further members that aren't given here. A pair of members is compared in the methods that have both. The methods disagree on it if two put it in opposite orders, each by more than any stated margin, and it's otherwise too close to tell if one is within that margin. Signs are counted likewise. A percentage is null where the mean size is within the margin. Agreement between methods doesn't show that they're right.", "quantities": [{"quantity": "the relaxation volume with the Fermi level tied to the conduction band's edge, in Å³", "methods_and_checks": ["Plane-wave PAW DFT, from supercells' stresses, with each method on its own lattice. Against measurements, and as a share of their mean size, HSE06 missed the volumes of 12 dopants in Si, Ge, GaAs and diamond by 20% on average, the pressure shifts of 16 levels in Si, Ge, GaAs and InP by 19%, and the traceless dipoles of 6 defects in Si and diamond by 26%, with every clear sign right. Most of those levels' shifts are largely the band's own. No other host was checked, and so no oxide or nitride."], "members": [{"member": "Mg on a site of C", "HSE06": 18.2, "DD-r²SCAN": 18.4, "r²SCAN": 18.7}, {"member": "N on a site of C", "HSE06": 10.3, "DD-r²SCAN": 10.5, "r²SCAN": 10.7}, {"member": "O on a site of C", "HSE06": 11.7, "DD-r²SCAN": 11.9, "r²SCAN": 12.2}, {"member": "S on a site of C", "HSE06": 19.0, "DD-r²SCAN": 19.3, "r²SCAN": 19.5}], "agreement": {"margin": 0.7, "all methods": {"on_each_member's_sign": {"agree": 4, "disagree": 0}, "on_each_pair's_order": {"agree": 6, "disagree": 0}}, "DD-r²SCAN against HSE06": {"on_each_member's_sign": {"agree": 4, "disagree": 0}, "on_each_pair's_order": {"agree": 6, "disagree": 0}, "mean_difference": 0.225, "mean_absolute_difference_as_percent_of_the_mean_size": 1.5, "mean_absolute_difference_in_changes_between_members_as_percent_of_their_mean_size": 0.9}, "r²SCAN against HSE06": {"on_each_member's_sign": {"agree": 4, "disagree": 0}, "on_each_pair's_order": {"agree": 6, "disagree": 0}, "mean_difference": 0.475, "mean_absolute_difference_as_percent_of_the_mean_size": 3.2, "mean_absolute_difference_in_changes_between_members_as_percent_of_their_mean_size": 0.9}}}]}